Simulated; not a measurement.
{"formula": "Cu7AlSe8", "space_group": "C2", "property": "Bader charges", "method": {"name": "r²SCAN, with Bader's analysis of the density", "program": "our DFT code", "known_error": "In our tests on over 100 crystals, our DFT code's and VASP's mean charges of an element differed by 0.01 e in the median, and by about 0.3 e at most, in perchlorates, where our DFT code's match a calculation with all the electrons."}, "notes": ["Sites are numbered by element in the order of the structure's list, and are given only where an element's atoms differ by 0.05 e or more.", "A Bader charge is not an oxidation state: in a salt it's usually smaller, and in an alloy it also counts how the atoms share the space.", "Our own script averages the atoms' charges, and gives any maximum of the density on a bond between two like atoms of a non-metal or metalloid to those atoms.", "Electrons between the atoms, as in an electride, count as an atom's unless the density has a maximum there."], "structure": {"cell": {"a": 12.299, "b": 5.445, "c": 10.95, "beta": 116.42}, "sites": [["Cu", "2a", 0, 0, 0], ["Cu", "4c", -0.0007, 0.5099, 0.2474], ["Cu", "4c", 0.2484, 0.0234, 0.3729], ["Cu", "4c", 0.2498, 0.4975, 0.1249], ["Al", "2b", 0, 0.0145, 0.5], ["Se", "4c", 0.1207, 0.2583, 0.1832], ["Se", "4c", 0.1266, 0.755, 0.9402], ["Se", "4c", 0.1287, 0.2631, 0.6912], ["Se", "4c", 0.1253, 0.7621, 0.4347]], "relaxed_in": "r²SCAN", "starting_structure": "a guess, made by putting other elements into another crystal's structure, and relaxing or resizing it with learned potentials"}, "values": {"mean_charges_e": {"Cu": 0.49, "Al": 2.19, "Se": -0.71}, "charges_of_unlike_sites_e": {"Se1": -0.51, "Se2": -0.5, "Se3": -0.91, "Se4": -0.91}, "mean_basin_volumes_Å3": {"Cu": 14.3, "Al": 6.4, "Se": 27.7}}, "ground_state": {"method": "r²SCAN", "program": "our DFT code", "energy_above_hull_meV_per_atom": 7, "magnetic_order": "none"}, "run_times": {"this_property": ["Our DFT code, r²SCAN single point with Bader charges (16 atoms, 720 k-points): 1.7 min on 16 vCPUs (AMD EPYC)."]}}